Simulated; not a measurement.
{"property": "local vibrational modes of a defect", "host": "rock-salt MgO", "formula": "MgO", "defect": "B on a site of Mg paired with B on a site of Mg", "symbol": "B_Mg–B_Mg", "charge": "+2", "space_group_of_the_host": "Fm-3m", "series": ["Local modes of B on a site of Mg paired with another defect, in rock-salt MgO", "Local modes of B_Mg–B_Mg in rock-salt MgO, by charge", "Local modes of B_Mg–B_Mg(+2) across hosts"], "method": "Every value is calculated by DFT, and not measured, in the plane-wave PAW program VASP 6.6.1, and is in the meta-GGA r²SCAN unless it's under another method's name. The cell has 78 sites, on the lattice of r²SCAN in our DFT code, with one mean-value k-point, a cutoff of 500 eV and the PAW files B_GW, Mg and O_GW_new. Its charge has a uniform background, and its forces no correction for that. Each run began with a rough one in PBEsol, from neutral atoms, whose mismatch in charge can set off a BRMIX warning there. The form and spin that it starts from were the lowest at this charge in HSE06, in a search of many sites, shapes and spins in our DFT code, on an earlier build, in which this charge is stable for some Fermi levels. That leaves out states whose carrier spreads into the host's bands. Such a search misses a lower form in about 4% of cases. r²SCAN relaxed that start, and moved each light atom (B#2 and B#1) by ±0.02 Å along three axes. The other force constants began as the perfect supercell's in r²SCAN, with guessed springs for new bonds. Those that a local mode needs were then calculated, by further moves along it, until at least 95% of it lay along calculated moves. That analysis is by our own code. To compare methods, the screened hybrid HSE06 and the GGAs PBEsol and RPBE were each set to relax the defect in that cell, and to move it there along the highest of those modes, up to three (only the highest of a degenerate set), allowing for a small change in their shape. All keep that one lattice. Each method's own would change its values. There is no dispersion term, spin–orbit coupling, temperature or zero-point expansion of the lattice.", "lab_check": "For modes of heavier atoms, r²SCAN passed a check against 45 measured lines in semiconductors, with none in an oxide. It found no mode for one. Its harmonic values of the rest were 2.0% off on average and 9% at worst, and its changes between defects in one host were 8% off, with the right sign in 269 of the 270 that were over 3%. HSE06 was about 2% off, and PBEsol and RPBE 3 to 4% too low. Over both H and heavier atoms, 45 isotope shifts were 4.6% off. Most of the measured lines were read in abstracts, reviews and tables, and no mode in a gap of the host's bands was among them.", "known_error": "In 95 defects in oxides, nitrides and other crystals with wide gaps, a cell of about twice this size changed local modes by 0.5% on average and 2.6% at most, but for one that relaxed otherwise. A 2×2×2 k-mesh changed those of about 120 defects by 0.2% on average and 3% at most. Harder PAW files at 950 eV changed 115 defects' modes by 0.5% on average and 7% at most. Moving every atom changed three defects' by at most 0.2%. A mode near a band's edge can count as local in one cell and not in another, and one can be missed if it's weakly localised, above all in a gap, or if it lies mostly on a displaced neighbour. Under 1,000 cm⁻¹ HSE06's values, which come from its forces, are now and then rough. ", "definitions": "A local mode here lies outside the perfect crystal's phonon bands (over 1% above their top, or in a gap and 2.5% clear of them), and has at least 30% of its kinetic energy on the light atoms and their neighbours. The defect's other atoms may have modes of their own, which are given apart, and only where they were calculated and lie over 2% above the bands. The point group is that of the atoms within about 3 Å of the defect, to 0.05 Å. Modes that it makes degenerate are given as one, at their mean, since the cell's shape and its k-points can split them, and can lower the point group too. Wavenumbers are harmonic unless they're called anharmonic, and are for each element's commonest isotope. Whether a mode shows in infrared absorption or Raman scattering isn't calculated. A light atom's force constants and own wavenumbers are with every other atom held, along its three principal axes, and aren't lines of a spectrum. Its quartiles are those of the wavenumbers among which its kinetic energy along that axis is shared once all atoms move. Inside the host's bands these are rough, since they rest mostly on the perfect crystal's force constants, and are no sharp lines. A small v is a vacancy.", "structure_in_r²SCAN": {"shape": "One B lies 0.96 Å from a 6-fold site of Mg, with 3 O at 1.38 to 1.42 Å and 3 Mg at 2.40 to 2.43 Å. One B lies 0.96 Å from a 6-fold site of Mg, with 3 O at 1.38 to 1.42 Å and 3 Mg at 2.40 to 2.43 Å. Those two atoms are 3.62 Å apart.", "point_group": "Ci", "atoms_Å": {"B#1": "0.000 0.000 0.000", "B#2": "1.020 -3.310 1.040", "O#3": "1.247 -0.385 0.445", "O#4": "-0.229 -2.926 0.596", "O#5": "1.488 -2.796 2.268", "O#6": "-0.468 -0.514 -1.228", "O#7": "1.518 -4.574 0.617", "O#8": "-0.498 1.264 0.423", "Mg#9": "-0.648 -4.947 0.508", "Mg#10": "1.669 1.635 0.532", "Mg#11": "-0.566 1.613 -1.701", "Mg#12": "1.587 -4.924 2.740", "Mg#13": "1.655 -0.674 -1.642", "Mg#14": "-0.634 -2.637 2.682"}, "largest_force_left_eV/Å": 0.01}, "electrons_in_r²SCAN": {"net_spin_μB": 0, "least_gap_within_one_spin_at_the_k_point_eV": 5.87, "energies_of_other_net_spins_above_it_unrelaxed_eV": {"2 μB": 5.91}}, "top_of_the_host's_phonon_bands_in_r²SCAN": "703 cm⁻¹, from the force constants of a perfect cell of 160 sites. Those lack the long-range field of the longest longitudinal optical waves, which may lie higher, or in a gap. Without that field a gap among the optical bands can also close, and a mode in it then isn't listed.", "local_modes": [{"r²SCAN_wavenumber_cm⁻¹": 1217, "degeneracy": 1, "lies": "73% above the host's phonon bands", "motion": "It's shared by B#1 and B#2.", "shares_of_its_kinetic_energy": {"B#1": 0.42, "B#2": 0.3, "O#3": 0.12, "O#4": 0.09, "O#6": 0.02}, "moves_for_a_longest_of_1": {"B#1": "-0.84 0.15 -0.52", "B#2": "-0.70 0.10 -0.46", "O#3": "0.38 -0.12 0.17", "O#4": "0.33 -0.10 0.15", "O#5": "0.09 0.06 0.13", "O#6": "0.11 0.06 0.15", "O#7": "0.06 -0.02 0.03", "O#8": "0.07 -0.04 0.03"}, "changes_of_bonds_with_those_moves": {"B#2–O#4": -1.18, "B#2–O#5": 0.76, "B#2–O#7": 0.23, "B#2–Mg#9": -0.54, "B#2–Mg#12": 0.58, "B#2–Mg#14": -0.2, "B#1–O#3": 1.41, "B#1–O#6": -0.86, "B#1–O#8": -0.33, "B#1–Mg#10": 0.62, "B#1–Mg#11": -0.71, "B#1–Mg#13": 0.27}, "direction_of_B#1's_move": "16° from a ⟨110⟩ direction", "isotopes_in_r²SCAN": [{"change": "¹⁰B in place of ¹¹B at B#2 and B#1", "wavenumber_cm⁻¹": 1260, "shift_cm⁻¹": 43.3}], "by_method_cm⁻¹": {"r²SCAN": 1217, "HSE06": 1247, "PBEsol": 1202, "RPBE": 1192}, "methods'_range_as_%_of_their_mean": 4.5}, {"r²SCAN_wavenumber_cm⁻¹": 1211, "degeneracy": 1, "lies": "72% above the host's phonon bands", "motion": "It's shared by B#1 and B#2.", "shares_of_its_kinetic_energy": {"B#2": 0.43, "B#1": 0.31, "O#4": 0.11, "O#3": 0.08}, "moves_for_a_longest_of_1": {"B#1": "-0.71 0.32 -0.34", "B#2": "0.84 -0.34 0.42", "O#3": "0.31 -0.13 0.13", "O#4": "-0.37 0.15 -0.16", "O#5": "-0.10 -0.01 -0.13", "O#6": "0.08 0.00 0.10", "O#7": "-0.09 0.10 0.00", "O#8": "0.08 -0.10 0.00"}, "changes_of_bonds_with_those_moves": {"B#2–O#4": 1.42, "B#2–O#5": -0.67, "B#2–O#7": -0.59, "B#2–Mg#9": 0.47, "B#2–Mg#12": -0.75, "B#2–Mg#14": 0.4, "B#1–O#3": 1.19, "B#1–O#6": -0.53, "B#1–O#8": -0.54, "B#1–Mg#10": 0.37, "B#1–Mg#11": -0.64, "B#1–Mg#13": 0.36}, "direction_of_B#2's_move": "22° from a ⟨111⟩ direction", "isotopes_in_r²SCAN": [{"change": "¹⁰B in place of ¹¹B at B#2 and B#1", "wavenumber_cm⁻¹": 1255, "shift_cm⁻¹": 43.8}], "by_method_cm⁻¹": {"r²SCAN": 1211, "HSE06": 1242, "PBEsol": 1197, "RPBE": 1187}, "methods'_range_as_%_of_their_mean": 4.5}, {"r²SCAN_wavenumber_cm⁻¹": 1117, "degeneracy": 1, "lies": "59% above the host's phonon bands", "motion": "It's shared by B#1 and B#2.", "shares_of_its_kinetic_energy": {"B#2": 0.38, "B#1": 0.36, "O#5": 0.06, "O#6": 0.06, "O#7": 0.05, "O#8": 0.05}, "moves_for_a_longest_of_1": {"B#1": "-0.01 0.72 0.66", "B#2": "0.01 -0.73 -0.68", "O#3": "0.02 -0.08 -0.04", "O#4": "-0.02 0.08 0.04", "O#5": "0.10 0.16 0.27", "O#6": "-0.10 -0.16 -0.26", "O#7": "-0.09 0.26 0.13", "O#8": "0.09 -0.25 -0.13", "Mg#11": "0.00 0.04 0.04", "Mg#12": "0.00 -0.04 -0.04", "Mg#14": "-0.05 0.00 0.02"}, "changes_of_bonds_with_those_moves": {"B#2–O#5": 1.18, "B#2–O#7": -1.16, "B#2–Mg#9": -0.68, "B#2–Mg#14": 0.72, "B#1–O#6": 1.16, "B#1–O#8": -1.13, "B#1–Mg#10": -0.66, "B#1–Mg#13": 0.7}, "direction_of_B#2's_move": "2° from a ⟨110⟩ direction", "isotopes_in_r²SCAN": [{"change": "¹⁰B in place of ¹¹B at B#2 and B#1", "wavenumber_cm⁻¹": 1157, "shift_cm⁻¹": 40.4}], "by_method_cm⁻¹": {"r²SCAN": 1117, "HSE06": 1152, "PBEsol": 1107, "RPBE": 1095}, "methods'_range_as_%_of_their_mean": 5.1}, {"r²SCAN_wavenumber_cm⁻¹": 1109, "degeneracy": 1, "lies": "58% above the host's phonon bands", "motion": "It's shared by B#1 and B#2.", "shares_of_its_kinetic_energy": {"B#1": 0.38, "B#2": 0.36, "O#6": 0.05, "O#5": 0.05, "O#8": 0.05, "O#7": 0.05}, "moves_for_a_longest_of_1": {"B#1": "0.22 -0.78 -0.58", "B#2": "0.22 -0.76 -0.57", "O#3": "-0.13 0.09 0.02", "O#4": "-0.13 0.09 0.02", "O#5": "0.07 0.16 0.25", "O#6": "0.07 0.16 0.26", "O#7": "-0.11 0.25 0.12", "O#8": "-0.11 0.25 0.12", "Mg#10": "0.05 0.01 0.00"}, "changes_of_bonds_with_those_moves": {"B#2–O#4": 0.36, "B#2–O#5": 1.0, "B#2–O#7": -1.22, "B#2–Mg#9": -0.53, "B#2–Mg#12": -0.18, "B#2–Mg#14": 0.79, "B#1–O#3": -0.37, "B#1–O#6": -1.02, "B#1–O#8": 1.24, "B#1–Mg#10": 0.55, "B#1–Mg#11": 0.18, "B#1–Mg#13": -0.8}, "direction_of_B#1's_move": "15° from a ⟨110⟩ direction", "isotopes_in_r²SCAN": [{"change": "¹⁰B in place of ¹¹B at B#2 and B#1", "wavenumber_cm⁻¹": 1149, "shift_cm⁻¹": 40.2}]}, {"r²SCAN_wavenumber_cm⁻¹": 868, "degeneracy": 1, "lies": "23% above the host's phonon bands", "motion": "It's mostly a motion of other atoms, with under a tenth of its kinetic energy on B#2 and B#1.", "shares_of_its_kinetic_energy": {"O#8": 0.16, "O#6": 0.16, "O#7": 0.16, "O#5": 0.15, "O#3": 0.15, "O#4": 0.15, "B#1": 0.03, "B#2": 0.03}, "moves_for_a_longest_of_1": {"B#1": "-0.10 -0.35 0.30", "B#2": "0.11 0.35 -0.30", "O#3": "0.87 -0.21 0.35", "O#4": "-0.86 0.21 -0.35", "O#5": "0.41 0.32 0.83", "O#6": "-0.42 -0.32 -0.84", "O#7": "0.41 -0.86 -0.27", "O#8": "-0.41 0.87 0.28", "Mg#9": "0.01 0.06 0.01", "Mg#10": "-0.01 -0.06 -0.01", "Mg#13": "-0.02 -0.01 0.05", "Mg#14": "0.02 0.01 -0.04"}, "changes_of_bonds_with_those_moves": {"B#2–O#4": 0.86, "B#2–O#5": 1.08, "B#2–O#7": 1.17, "B#2–Mg#9": 0.19, "B#2–Mg#12": 0.4, "B#2–Mg#14": 0.14, "B#1–O#3": 0.86, "B#1–O#6": 1.09, "B#1–O#8": 1.19, "B#1–Mg#10": 0.2, "B#1–Mg#11": 0.4, "B#1–Mg#13": 0.13}, "isotopes_in_r²SCAN": [{"change": "¹⁰B in place of ¹¹B at B#2 and B#1", "wavenumber_cm⁻¹": 870, "shift_cm⁻¹": 2.6}]}, {"r²SCAN_wavenumber_cm⁻¹": 860, "degeneracy": 1, "lies": "22% above the host's phonon bands", "motion": "It's mostly a motion of other atoms, with under a tenth of its kinetic energy on B#2 and B#1.", "shares_of_its_kinetic_energy": {"O#7": 0.18, "O#8": 0.17, "O#5": 0.16, "O#6": 0.15, "O#4": 0.14, "O#3": 0.13, "B#2": 0.03, "B#1": 0.03}, "moves_for_a_longest_of_1": {"B#1": "-0.02 0.39 -0.28", "B#2": "-0.01 0.40 -0.29", "O#3": "-0.76 0.26 -0.31", "O#4": "-0.77 0.26 -0.32", "O#5": "0.38 0.32 0.80", "O#6": "0.37 0.32 0.79", "O#7": "0.41 -0.86 -0.29", "O#8": "0.41 -0.85 -0.29"}, "changes_of_bonds_with_those_moves": {"B#2–O#4": 0.66, "B#2–O#5": 1.05, "B#2–O#7": 1.27, "B#2–Mg#9": 0.18, "B#2–Mg#12": 0.48, "B#1–O#3": -0.64, "B#1–O#6": -1.03, "B#1–O#8": -1.26, "B#1–Mg#10": -0.18, "B#1–Mg#11": -0.47}, "isotopes_in_r²SCAN": [{"change": "¹⁰B in place of ¹¹B at B#2 and B#1", "wavenumber_cm⁻¹": 863, "shift_cm⁻¹": 2.8}]}, {"r²SCAN_wavenumber_cm⁻¹": 761, "degeneracy": 1, "lies": "8% above the host's phonon bands", "motion": "It's shared by B#1 and B#2.", "shares_of_its_kinetic_energy": {"B#1": 0.31, "B#2": 0.28, "O#3": 0.04, "O#6": 0.04, "O#4": 0.04, "O#5": 0.04, "O#8": 0.04, "O#7": 0.04}, "moves_for_a_longest_of_1": {"B#1": "-0.52 -0.60 0.61", "B#2": "-0.49 -0.57 0.58", "O#3": "0.04 0.16 -0.26", "O#4": "0.03 0.15 -0.25", "O#5": "0.22 0.18 -0.06", "O#6": "0.23 0.19 -0.06", "O#7": "0.18 0.07 -0.20", "O#8": "0.19 0.07 -0.21", "Mg#9": "0.07 0.06 0.06", "Mg#10": "0.07 0.06 0.07", "Mg#11": "-0.07 0.07 -0.07", "Mg#12": "-0.07 0.07 -0.07", "Mg#13": "0.06 -0.05 -0.06", "Mg#14": "0.06 -0.04 -0.06"}, "changes_of_bonds_with_those_moves": {"B#2–Mg#9": -0.7, "B#2–Mg#12": -0.79, "B#2–Mg#14": -0.66, "B#1–Mg#10": 0.74, "B#1–Mg#11": 0.83, "B#1–Mg#13": 0.7}, "direction_of_B#1's_move": "4° from a ⟨111⟩ direction", "isotopes_in_r²SCAN": [{"change": "¹⁰B in place of ¹¹B at B#2 and B#1", "wavenumber_cm⁻¹": 783, "shift_cm⁻¹": 21.9}]}, {"r²SCAN_wavenumber_cm⁻¹": 757, "degeneracy": 1, "lies": "8% above the host's phonon bands", "motion": "It's shared by B#1 and B#2.", "shares_of_its_kinetic_energy": {"B#2": 0.3, "B#1": 0.28, "O#7": 0.05, "O#4": 0.05, "O#8": 0.04, "O#5": 0.04, "O#3": 0.04, "O#6": 0.04}, "moves_for_a_longest_of_1": {"B#1": "-0.55 -0.53 0.57", "B#2": "0.57 0.56 -0.60", "O#3": "0.05 0.21 -0.22", "O#4": "-0.05 -0.22 0.24", "O#5": "-0.21 -0.22 0.06", "O#6": "0.20 0.21 -0.06", "O#7": "-0.22 -0.05 0.23", "O#8": "0.21 0.05 -0.22", "Mg#9": "-0.07 -0.04 -0.08", "Mg#10": "0.06 0.04 0.08", "Mg#11": "-0.07 0.05 -0.07", "Mg#12": "0.08 -0.06 0.07", "Mg#13": "0.05 -0.11 -0.03", "Mg#14": "-0.05 0.11 0.03"}, "changes_of_bonds_with_those_moves": {"B#2–Mg#9": 0.73, "B#2–Mg#12": 0.77, "B#2–Mg#14": 0.73, "B#1–Mg#10": 0.7, "B#1–Mg#11": 0.73, "B#1–Mg#13": 0.7}, "direction_of_B#2's_move": "2° from a ⟨111⟩ direction", "isotopes_in_r²SCAN": [{"change": "¹⁰B in place of ¹¹B at B#2 and B#1", "wavenumber_cm⁻¹": 779, "shift_cm⁻¹": 21.6}]}], "light_atoms_in_r²SCAN": [{"atom": "B#2", "neighbours_Å": {"O#4": 1.379, "O#5": 1.411, "O#7": 1.423, "Mg#9": 2.397, "Mg#12": 2.412, "Mg#14": 2.426}, "principal_axes": [{"axis": "0.83 -0.21 0.51", "force_constant_eV/Å²": 45.2, "own_wavenumber_cm⁻¹": 1057, "quartiles_cm⁻¹": [640, 1210, 1220]}, {"axis": "0.17 -0.79 -0.60", "force_constant_eV/Å²": 38.8, "own_wavenumber_cm⁻¹": 979, "quartiles_cm⁻¹": [640, 1110, 1120]}, {"axis": "-0.53 -0.58 0.62", "force_constant_eV/Å²": 17.6, "own_wavenumber_cm⁻¹": 659, "quartiles_cm⁻¹": [480, 760, 760]}]}, {"atom": "B#1", "neighbours_Å": {"O#3": 1.379, "O#6": 1.411, "O#8": 1.423, "Mg#10": 2.397, "Mg#11": 2.412, "Mg#13": 2.426}, "principal_axes": [{"axis": "0.83 -0.21 0.51", "force_constant_eV/Å²": 45.3, "own_wavenumber_cm⁻¹": 1058, "quartiles_cm⁻¹": [640, 1210, 1220]}, {"axis": "0.17 -0.79 -0.59", "force_constant_eV/Å²": 38.8, "own_wavenumber_cm⁻¹": 979, "quartiles_cm⁻¹": [640, 1110, 1120]}, {"axis": "-0.53 -0.58 0.62", "force_constant_eV/Å²": 17.6, "own_wavenumber_cm⁻¹": 659, "quartiles_cm⁻¹": [480, 760, 760]}]}], "bonds_by_method_Å": {"mean from B#2 to O#4, O#5 and O#7": {"r²SCAN": 1.404, "HSE06": 1.399, "PBEsol": 1.41, "RPBE": 1.414}, "mean from B#1 to O#3, O#6 and O#8": {"r²SCAN": 1.404, "HSE06": 1.398, "PBEsol": 1.41, "RPBE": 1.414}}, "host_crystal": {"primitive_cell_Å": ["2.1019 -2.1019 0.0000", "-2.1019 0.0000 -2.1019", "2.1019 2.1019 0.0000"], "supercell_matrices": {"78 sites": [[-1, 3, 1], [1, 3, 4], [4, 3, 2]]}}, "run_times": ["r²SCAN relaxation, force constants and local modes, in VASP, in the small cell (78 atoms): 2,322 s on 16 vCPUs (AMD EPYC).", "HSE06 relaxation and displacements, in VASP, in the small cell (78 atoms): 955 s on 32 vCPUs (Intel Xeon).", "PBEsol relaxation and displacements, in VASP, in the small cell (78 atoms): 187 s on 16 vCPUs (Intel Xeon).", "RPBE relaxation and displacements, in VASP, in the small cell (78 atoms): 322 s on 16 vCPUs (AMD EPYC).", "r²SCAN single point at another spin, in VASP, in the small cell (78 atoms): 170 s on 16 vCPUs (Intel Xeon)."]}